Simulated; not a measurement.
{"series": "Core-level shifts of the host's atoms around a guest on a site of O next to a vacancy of Zr in zircon, ZrSiO₄", "what_changes": "the guest and the charge, and with them at times the shape or the kind of site", "about": "These values are gathered from the members' own records, and the series may have further members that aren't given here. A pair of members is compared in the methods that have both. The methods disagree on it if two put it in opposite orders, each by more than any stated margin, and it's otherwise too close to tell if one is within that margin. Signs are counted likewise. A percentage is null where the mean size is within the margin. Agreement between methods doesn't show that they're right.", "quantities": [{"quantity": "the O 1s shift of any O that is bonded to H, or else of the defect's own O, or else of the one whose bonds it changes most, or if our count of bonds finds none, of the one within 5.5 Å that has the largest initial-state shift, against its own site in the perfect crystal (or, if it's on none, the mean of the sites), in eV", "methods_and_checks": ["Each is a ΔSCF shift in VASP, with a whole core hole, on r²SCAN's structure in a cell of 180 sites, and is positive for a higher binding energy. A small v is a vacancy. This method missed its lab check: r²SCAN's shifts of hosts' atoms were a mean 56% off those measured for the same bonds at surfaces, at interfaces and in films, mostly too large at charged defects and too small at neutral ones, and its shifts of guests were 89% off. That of Si–H in silicon had the wrong sign, and no metal's line was checked."], "members": [{"member": "F_O–v_Zr(-1)", "note": "The O is on or near a site of its own, 1.9 Å from the nearest part of the defect, and has 1 O at 1.49 Å and 1 Si at 1.70 Å. Another O's initial-state shift in r²SCAN is the other way, -1.62 eV against this one's +1.83. With the hole the lowest empty level lies only 0.13 eV in r²SCAN and 0.11 eV in PBEsol above the highest filled one, at this k-point. So some charge may have fallen towards that hole, or another final state may lie close by, and this shift is less sure.", "r²SCAN": 1.71, "HSE06": 1.97, "PBEsol": 1.53}, {"member": "F_O–v_Zr(-3)", "note": "The O is on or near a site of its own, 2.2 Å from the nearest part of the defect, and has 1 Si at 1.59 Å and 1 Zr at 2.06 Å.", "r²SCAN": -2.01, "HSE06": -2.07, "PBEsol": -1.95}], "agreement": {"margin": 0.1, "all methods": {"on_each_member's_sign": {"agree": 2, "disagree": 0}, "on_each_pair's_order": {"agree": 1, "disagree": 0}}, "HSE06 against r²SCAN": {"on_each_member's_sign": {"agree": 2, "disagree": 0}, "on_each_pair's_order": {"agree": 1, "disagree": 0}, "mean_difference": 0.1, "mean_absolute_difference_as_percent_of_the_mean_size": 8.6, "mean_absolute_difference_in_changes_between_members_as_percent_of_their_mean_size": 8.6}, "PBEsol against r²SCAN": {"on_each_member's_sign": {"agree": 2, "disagree": 0}, "on_each_pair's_order": {"agree": 1, "disagree": 0}, "mean_difference": -0.06, "mean_absolute_difference_as_percent_of_the_mean_size": 6.5, "mean_absolute_difference_in_changes_between_members_as_percent_of_their_mean_size": 6.5}}}, {"quantity": "the Si 2p shift of the defect's own Si, or else of the one whose bonds it changes most, or if our count of bonds finds none, of the one within 5.5 Å that has the largest initial-state shift, against its own site in the perfect crystal (or, if it's on none, the mean of the sites), in eV", "methods_and_checks": ["Each is a ΔSCF shift in VASP, with a whole core hole, on r²SCAN's structure in a cell of 180 sites, and is positive for a higher binding energy. A small v is a vacancy. This method missed its lab check: r²SCAN's shifts of hosts' atoms were a mean 56% off those measured for the same bonds at surfaces, at interfaces and in films, mostly too large at charged defects and too small at neutral ones, and its shifts of guests were 89% off. That of Si–H in silicon had the wrong sign, and no metal's line was checked. In our tests on a few gas molecules, the frozen core of this PAW file for Si made Si 2p shifts about 10% larger than all-electron ΔSCF's in PySCF with bonds to F or Cl, and about 20% with bonds to O."], "members": [{"member": "F_O–v_Zr(-1)", "note": "The Si is on or near a site of its own, 1.6 Å from the nearest part of the defect, and has 3 O at 1.60 to 1.61 Å and 1 F at 1.62 Å. Another Si's initial-state shift in r²SCAN is the other way, -0.86 eV against this one's +0.34.", "r²SCAN": 0.5, "HSE06": 0.51, "PBEsol": 0.45}, {"member": "F_O–v_Zr(-3)", "note": "The Si is on or near a site of its own, 1.6 Å from the nearest part of the defect, and has 3 O at 1.60 Å and 1 F at 1.62 Å.", "r²SCAN": 0.07, "HSE06": 0.09, "PBEsol": 0.03}], "agreement": {"margin": 0.1, "all methods": {"on_each_member's_sign": {"agree": 1, "disagree": 0, "too_close_to_tell": 1}, "on_each_pair's_order": {"agree": 1, "disagree": 0}}, "HSE06 against r²SCAN": {"on_each_member's_sign": {"agree": 1, "disagree": 0, "too_close_to_tell": 1}, "on_each_pair's_order": {"agree": 1, "disagree": 0}, "mean_difference": 0.015, "mean_absolute_difference_as_percent_of_the_mean_size": 5.3, "mean_absolute_difference_in_changes_between_members_as_percent_of_their_mean_size": 2.3}, "PBEsol against r²SCAN": {"on_each_member's_sign": {"agree": 1, "disagree": 0, "too_close_to_tell": 1}, "on_each_pair's_order": {"agree": 1, "disagree": 0}, "mean_difference": -0.045, "mean_absolute_difference_as_percent_of_the_mean_size": 15.8, "mean_absolute_difference_in_changes_between_members_as_percent_of_their_mean_size": 2.3}}}]}